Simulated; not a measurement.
{"reaction": "ReF6 + (CH3)3CNH2 → Re((CH3)3CNH)F5 + HF", "what": "Protolysis in the gas: the (CH3)3CNH of (CH3)3CNH2 takes the place of F on Re, and that leaves with its H.", "about": "One reaction of two uncharged molecules in the gas. The first is a precursor for atomic layer or chemical vapour deposition, a fragment of one or the product of its earlier exchanges, and the other a co-reactant, etchant, by-product or radical that it may meet. Such reactions run where doses overlap, and are only analogues of those on a surface. The reaction was listed by rule, so the same pair may react faster in another way, and its molecules may never have been made. Each is taken as a monomer, though some, such as BH3 and many of Al's, dimerise. Formulas show which atoms are joined, and no multiple bonds.", "method": {"program": "PySCF 2.15.1, in Gaussian basis sets with density fitting. Elements beyond Kr have scalar-relativistic core potentials, and lighter ones no relativity.", "search": "The learned potential OrbMol-v2 searched each molecule's shapes, conformers and spins. It sought the path from random guesses with the bonds half made, and by drawing the free molecules together, and followed each saddle down on both sides. Isomers of one complex are taken to interconvert freely.", "structures": "The lowest few forms of each molecule and the lowest path's saddles were relaxed in ωB97X-D3(BJ), in def2-TZVP with def2-SVP on C and H. So were that path's intermediates, and the reactants' complex and the deepest one where the potential binds them by over 34 kJ/mol, in one whole spin. That functional also gave the harmonic vibrations (by finite differences), the dipoles, the Mayer bond orders and the Hirshfeld charges, whose free atoms are spherical, spin-restricted Hartree–Fock ones.", "energies": "Single points on those structures in def2-TZVPD, with no counterpoise correction. ωB97M-V is the main method, and each molecule has the spin that is lowest in it. Open shells are unrestricted, and so is a singlet saddle, pair's complex or molecule with a partly filled d shell, where ωB97X-D3(BJ) finds that lower. Those states were tested for stability only in that functional, from which the others start. The d⁰ molecules of Cr, Ru and Os were tested too, unless a doubt says otherwise, but are taken as open shells only where all four functionals prefer that by 8 kJ/mol or more, since exact exchange favours it. Other singlet molecules are restricted and untested. r²SCAN has no exact exchange, and usually puts barriers too low. Spin–orbit coupling is left out, but for the levels of free O, OH and halogen atoms, which are from separate first-order PBE0 runs in our DFT code.", "thermal_terms": "Ideal gases at 1 bar, of rigid rotors with unscaled harmonic vibrations, each in one conformer. The entropy of modes under about 100 cm⁻¹ is damped by Grimme's formula. All the methods share these terms.", "rates": "Transition-state theory from the free reactants over each saddle, with Eckart's tunnelling. That is in series with their meeting, as hard spheres 5 Å across, and with the products' parting, by detailed balance with such a meeting (or for a single product, with its falling apart at kT/h). They're forward rates, in the limit of high pressure, with any complex in a steady state. An error of 10 kJ/mol changes one eightfold at 300 °C. The shared entropies' error can be tenfold too, and isn't in the spread."}, "known_errors": ["Against measurements on small molecules, ωB97M-V missed three of our five marks. Its reaction enthalpies are off by 7 kJ/mol on average (8%) in 27 cases with no transition metal, which passed, and by 20 (24%) in 14 with one, which missed. Its 16 rates of abstraction are off threefold on average, which passed. Its 12 other rates are off twentyfold, and their changes between like cases by 106%, which missed. The worst are its only two of transition metals: Ti(NMe2)4 with NH3 is ten million times too slow, for no known reason, and Fe(CO)4 with H2, which changes spin, 20,000 times too fast. Its 20 activation energies are off by 7 kJ/mol (42%), which missed. In that order CCSD(T), which lacks that Ti case, is off by 6%, 16%, elevenfold, eightfold and 21%. Four more cases have no calculated rate. Nearly all the rates are of silanes and germanes, and none is of Mo, W, Ru, Rh or Ir, nor of an exchange between centres, a silylation, an addition to an oxo or a transfer of O.", "In 47 random cases with a rate, most of them small, a separate search from other random starts gave one over ten times higher in 1 (2%), by 300,000 times, and over ten times lower in 2.", "DFT refines only the potential's lowest saddle for a stage, unless that fails. "], "molecules": {"ReF6": {"spin": "doublet", "reacting_bonds": ["Re–F 1.82 Å, order 1.07"], "charges_e": ["Re +0.92"], "dipole_D": 0.0, "symmetry_number": 24}, "(CH3)3CNH2": {"spin": "singlet", "reacting_bonds": ["H–N 1.02 Å, order 0.99"], "dipole_D": 1.29, "symmetry_number": 1}, "Re((CH3)3CNH)F5": {"spin": "doublet", "reacting_bonds": ["Re–N 1.88 Å, order 1.48"], "charges_e": ["Re +0.81"], "dipole_D": 6.74, "symmetry_number": 1}, "HF": {"spin": "singlet", "reacting_bonds": ["H–F 0.93 Å, order 0.97"], "dipole_D": 1.9, "symmetry_number": 1}}, "reaction_enthalpy_at_298_K_kJ_mol": {"ωB97M-V": -54.2, "PW6B95-D3(BJ)": -61.9, "PBE0-D3(BJ)": -60.2, "r²SCAN-D4": -46.3, "range": "15.6 kJ/mol, 28% of their mean size", "signs": "agree"}, "of_which_zero_point_kJ_mol": -3.7, "reaction_entropy_at_298_K_J_mol_K": -26.8, "ωB97M-V_reaction_free_energy_at_1_bar_kJ_mol": {"100 °C": -43.8, "200 °C": -40.7, "300 °C": -37.7, "400 °C": -34.7}, "paths": [{"whole_spin": "doublet", "tries": 176, "path": "The lowest found. A lower one may exist.", "stages": [{"saddle_between": "the reactants' complex and the products' complex, by descents on the potential, whose saddle is like this one", "imaginary_mode_cm-1": "489i", "enthalpy_over_the_free_reactants_at_298_K_kJ_mol": {"ωB97M-V": 46.0, "PW6B95-D3(BJ)": 42.8, "PBE0-D3(BJ)": 40.8, "r²SCAN-D4": 35.8, "range": "10.2 kJ/mol, 25% of their mean size", "signs": "agree"}, "of_which_zero_point_kJ_mol": 1.5, "entropy_at_298_K_J_mol_K": -185.2, "parting": ["Re–F 2.42 Å, order 0.32", "H–N 1.36 Å, order 0.33"], "forming": ["Re–N 2.03 Å, order 0.98", "H–F 1.07 Å, order 0.61"], "charge_on_the_first_reactants_atoms_e": -0.21, "spin_on_them": 0.99, "structure_Å": "Re 0.00 0.00 0.00; F -1.56 -0.74 -0.68; F -0.76 0.34 1.64; F -0.72 1.54 -0.65; F 0.72 -0.26 -1.70; F 0.13 -1.79 0.47; F 1.13 1.96 0.84; C 2.96 -2.34 1.14; H 3.55 -2.83 1.92; H 3.55 -2.36 0.21; H 2.04 -2.91 0.99; C 2.67 -0.89 1.55; C 1.83 -0.82 2.83; H 0.91 -1.41 2.75; H 2.42 -1.23 3.67; H 1.57 0.22 3.08; C 3.99 -0.14 1.76; H 3.81 0.90 2.08; H 4.59 -0.12 0.84; H 4.59 -0.64 2.54; N 1.98 -0.16 0.44; H 1.83 1.16 0.73; H 2.47 -0.32 -0.43"}], "lowest_complexes_found": [{"what": "the reactants' complex", "enthalpy_over_the_free_reactants_at_298_K_kJ_mol": {"ωB97M-V": -74.7, "PW6B95-D3(BJ)": -76.7, "PBE0-D3(BJ)": -69.4, "r²SCAN-D4": -72.7, "range": "7.3 kJ/mol, 10% of their mean size", "signs": "agree"}, "entropy_at_298_K_J_mol_K": -190.9, "parting": ["Re–F 1.88 Å, order 0.92", "H–N 1.02 Å, order 0.95"], "forming": ["Re–N 2.21 Å, order 0.61", "H–F 2.13 Å, order 0.00"], "charge_on_the_first_reactants_atoms_e": -0.33, "spin_on_them": 0.99}]}], "rates": {"°C": [100, 200, 300, 400], "log10_rate_constant_cm3_per_molecule_and_s": {"ωB97M-V": [-22.5, -21.1, -20.1, -19.4], "PW6B95-D3(BJ)": [-22.1, -20.7, -19.8, -19.2], "PBE0-D3(BJ)": [-21.8, -20.5, -19.7, -19.0], "r²SCAN-D4": [-21.1, -20.0, -19.2, -18.6], "range": [1.4, 1.1, 0.9, 0.8]}, "ωB97M-V_log10_chance_per_collision": [-13.0, -11.6, -10.7, -10.0], "ωB97M-V_limited_at_300_°C_by": "a saddle", "ωB97M-V_tunnelling_factor_at_the_highest_saddle": [1.2, 1.1, 1.1, 1.1]}, "doubts": ["An open 5d shell has strong spin–orbit coupling, which is left out, and can move these energies by tens of kJ/mol."], "run_times": ["search over shapes, conformers and spins, with the learned potential OrbMol-v2, 4 runs (2 to 21 atoms): 12 to 65 s each on 4 vCPUs (AMD EPYC, Intel Xeon).", "ωB97X-D3(BJ) relaxations and vibrations, and single points in four functionals, in PySCF, 2 runs (7 to 21 atoms): 1,198 to 3,172 s each on 16 vCPUs (AMD EPYC, Intel Xeon).", "ωB97X-D3(BJ) relaxations and vibrations, and single points in four functionals, in PySCF, 2 runs (2 to 16 atoms): 10 to 340 s each on 4 vCPUs (AMD EPYC).", "search for a reaction's path, with the learned potential OrbMol-v2, 2 runs (23 atoms): 1,028 to 1,636 s each on 16 vCPUs (AMD EPYC).", "ωB97X-D3(BJ) saddle search and vibrations, and single points in four functionals, in PySCF (23 atoms): 4,121 s on 16 vCPUs (AMD EPYC).", "ωB97X-D3(BJ) relaxation of a complex, its vibrations, and single points in four functionals, in PySCF (23 atoms): 5,150 s on 16 vCPUs (AMD EPYC)."]}